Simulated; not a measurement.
{"formula": "CsPaOBr4", "space_group": "C2/m", "property": "orbital make-up of the electronic states", "method": {"name": "r²SCAN+rVV10, with Löwdin's projections of the states", "program": "our DFT code", "known_error": "In our tests on 61 crystals, our DFT code and VASP agreed within 0.05 eV on a centre and 1 point on a share nine times in ten, but another choice of orbitals often changes a share by 10 to 60% of itself, and typically moves a centre by 0.1 eV, or by 0.3 for an early metal's d and 0.7 for a metal's p."}, "notes": ["Our DFT code projects the states on free atoms' orbitals, made orthogonal by Löwdin's method, and our own script averages over energy, so counts and shares are approximate.", "A shell's centre is the mean energy of the middle 80% of its filled states, over all its element's atoms, and its marks are the means around their 10% and 90% points. Its count includes its share of the bonds, so a formally empty shell has one too.", "What a shell has below the lowest energy that is counted, as in the 2s bands of N, O and F, is left out, so its count can be short.", "Energies are from the valence-band top, and states are counted down to −12 eV, or −17 for Cs 5p. A shell may have gaps between its marks, so its centre is a mean and needn't be a level. Weight in a distant band can pull a mark far out, and the centre too.", "In reality the 5f states of Pa are much changed by spin–orbit coupling and by correlation, which are left out, so their figures are only a rough guide.", "The shares of the highest filled and the lowest empty state are means over any states that are degenerate with them. Those within 0.3 eV can differ, since a flatter band nearby can outweigh that state.", "The rest of the states lies in shells that aren't named, such as most elements' outer s, or in no orbital, as between the atoms. Most metals' empty p shells aren't projected on, so their neighbours' counts and shares take in part of that weight.", "The empty d shell of Cs isn't projected on, so the other atoms' shares take in part of that weight.", "The d shell of Pa is wide enough to take in part of the neighbours' states, so its weight in the filled states can be too high.", "These states are calculated without spin–orbit coupling, which would split Br 4p and Cs 5p.", "The remaining notes are on the crystal's structure and ground state.", "Few compounds of Pa have been made, so a missing competing phase is likelier than usual.", "Where empty 5f levels set the gap, that in r²SCAN+rVV10 can be far narrower than a hybrid functional's, and we haven't tested it against measurement.", "With spin–orbit coupling a gap in r²SCAN+rVV10 is usually too narrow, so it needn't be nearer the real one than the gap without."], "caution": "The crystal's structure or ground state is in some doubt; see the notes after the results.", "values": {"filled_shells": {"Cs 5p": {"electrons_per_atom": 6.0, "centre_eV": -6.59, "lower_mark_eV": -6.9, "upper_mark_eV": -6.4}, "Pa 6d": {"electrons_per_atom": 1.8, "centre_eV": -2.58, "lower_mark_eV": -4.0, "upper_mark_eV": -0.9}, "Pa 5f": {"electrons_per_atom": 1.5, "centre_eV": -1.66, "lower_mark_eV": -3.1, "upper_mark_eV": -0.5}, "O 2p": {"electrons_per_atom": 4.4, "centre_eV": -3.1, "lower_mark_eV": -4.3, "upper_mark_eV": -1.6}, "Br 4p": {"electrons_per_atom": 5.3, "centre_eV": -1.09, "lower_mark_eV": -2.3, "upper_mark_eV": -0.3}}, "shares_within_0.3_eV_of_the_valence_band_top_percent": {"Br 4p": 93, "Pa 5f": 3, "O 2p": 1, "Pa 6d": 1, "the rest": 2}, "shares_within_0.3_eV_of_the_conduction_band_bottom_percent": {"Pa 5f": 96, "Br 4p": 3, "the rest": 1}, "shares_of_the_highest_filled_state_percent": {"Br 4p": 92, "O 2p": 5, "the rest": 3}, "shares_of_the_lowest_empty_state_percent": {"Pa 5f": 100}}, "structure": {"cell": {"a": 13.282, "b": 4.17, "c": 8.688, "beta": 110.07}, "sites": [["Cs", "2a", 0, 0, 0], ["Pa", "2d", 0, 0.5, 0.5], ["O", "2c", 0, 0, 0.5], ["Br", "4i", 0.3432, 0, 0.1914], ["Br", "4i", 0.3527, 0, 0.658]], "relaxed_in": "r²SCAN+rVV10", "starting_structure": "a guess, made by putting other elements into another crystal's structure, and relaxing or resizing it with learned potentials"}, "ground_state": {"method": "r²SCAN+rVV10", "program": "our DFT code", "energy_above_hull_meV_per_atom": 2, "magnetic_order": "none"}, "notes_on_the_results": {"notes": ["The highest energy at which Cs 5p holds most of the states is −6.26 eV, and the next band begins 0.95 eV above that.", "The remaining notes are on the crystal's structure and ground state.", "The crystal's strongest bonds, judged by their lengths, formed layers before its relaxation, and now form a three-dimensional network."]}, "run_times": {"this_property": ["Our DFT code, r²SCAN+rVV10 single point with density of states (7 atoms, 147 k-points, 1,372-point k-mesh for the density of states): 21 s on 16 vCPUs (Intel Xeon)."]}}